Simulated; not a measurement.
{"formula": "Sc2Te2S2O13", "space_group": "P-1", "property": "elastic stiffness", "method": {"name": "r²SCAN, from the stresses under strains of about 1% with the atoms relaxed, at 0 K", "program": "dft", "known_error": "In our tests of r²SCAN on semiconductors and insulators without moments, the bulk modulus was typically 6% from the measured one (167 crystals), and the shear modulus 4%, mostly too high (57)."}, "notes": ["The constants are the independent ones, in Voigt's notation, with x along a and y in the plane of a and b.", "The first three moduli are a polycrystal's, as Hill's means of Reuss's and Voigt's bounds, and they give the sound speeds and the Debye temperature. The hydrostatic bulk modulus is a single crystal's, in the limit of zero pressure. The minimum conductivity is Cahill's estimate of what vibrations alone would carry in the same solid fully disordered, at high temperature, and isn't the crystal's.", "An elastically stable crystal can still have unstable vibrations.", "The values leave out spin–orbit coupling.", "The remaining notes are on the crystal's structure and ground state.", "The gap in r²SCAN is typically 20 to 30% too narrow, by our tests."], "values": {"bulk_modulus_GPa": 41.1, "shear_modulus_GPa": 33.9, "young_modulus_GPa": 79.7, "poisson_ratio": 0.18, "elastically_stable": true, "elastic_constants_GPa": {"C11": 86.7, "C12": 39.7, "C13": -1.5, "C22": 92.3, "C23": 8.1, "C33": 115, "C44": 22.6, "C55": 31.1, "C66": 46.7, "C14": -2.2, "C15": -0.8, "C16": 9.0, "C24": 0.0, "C25": -3.3, "C26": 11.4, "C34": -6.5, "C35": -8.3, "C36": 9.7, "C45": -2.6, "C46": 0.3, "C56": 2.4}, "density_g_per_cm3": 4.01, "hydrostatic_bulk_modulus_GPa": 39.2, "bulk_modulus_bounds_GPa": [39.2, 43.0], "shear_modulus_bounds_GPa": [31.1, 36.6], "universal_anisotropy_index": 0.98, "bulk_over_shear_modulus": 1.21, "young_moduli_along_x_y_z_GPa": [68.7, 72.2, 107], "linear_compressibilities_along_x_y_z_per_TPa": [9.28, 6.87, 9.35], "longitudinal_sound_speed_km_per_s": 4.64, "transverse_sound_speed_km_per_s": 2.91, "mean_sound_speed_km_per_s": 3.2, "debye_temperature_K": 401, "minimum_lattice_thermal_conductivity_W_per_m_K": 1.0}, "structure": {"cell": {"a": 5.188, "b": 7.994, "c": 12.943, "alpha": 89.32, "beta": 87.74, "gamma": 72.41}, "sites": [["Sc", "2i", 0.0925, 0.2326, 0.3809], ["Sc", "2i", 0.2317, 0.2271, 0.8743], ["Te", "2i", 0.4382, 0.5772, 0.3697], ["Te", "2i", 0.4573, 0.4416, 0.1185], ["S", "2i", 0.1155, 0.0836, 0.1278], ["S", "2i", 0.2679, 0.0746, 0.6207], ["O", "2i", 0.0452, 0.1917, 0.2232], ["O", "2i", 0.1069, 0.9873, 0.8938], ["O", "2i", 0.116, 0.5931, 0.1335], ["O", "2i", 0.1516, 0.9356, 0.5944], ["O", "2i", 0.1443, 0.1648, 0.717], ["O", "2i", 0.1517, 0.2022, 0.0439], ["O", "2i", 0.2093, 0.2097, 0.5374], ["O", "2i", 0.2503, 0.5686, 0.5717], ["O", "2i", 0.2987, 0.3977, 0.3352], ["O", "2i", 0.3692, 0.9412, 0.1407], ["O", "2i", 0.3879, 0.4042, 0.9598], ["O", "2i", 0.4114, 0.4179, 0.7693], ["O", "2i", 0.4374, 0.9968, 0.3692]], "relaxed_in": "r²SCAN", "starting_structure": "a guess, made by putting other elements into another crystal's structure, and relaxing or resizing it with learned potentials"}, "ground_state": {"method": "r²SCAN", "program": "dft", "energy_above_hull_meV_per_atom": 0, "magnetic_order": "none"}, "run_times": {"this_property": ["r²SCAN relaxation in a fixed cell for the elastic constants, 13 runs (38 atoms, 40 k-points): from 49 s (4 steps) to 2.5 min (8 steps) on 16 vCPUs, summing to 19 min."]}}